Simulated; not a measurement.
{"film": "amorphous In–Zn oxide (In:Zn = 1:3)", "defect": "a doubly ionised oxygen vacancy", "series": "Oxygen vacancies in whole cells of amorphous In–Ga–Zn oxides, from film to film", "method": "Plane-wave PAW DFT in our DFT code, at the one k-point (¼, ¼, ¼) and at the film's own fixed lattice. r²SCAN found the structures, with the middle of a smooth cutoff at 330 eV in the searches and then at 540 eV. HSE06, DD-PBE0 and HISS are single points at those structures, at 510 eV. DD-PBE0 has 1/ε∞ = 0.252 of exact exchange, by the film's calculated ε∞, and HISS is a double range-separated hybrid. An even number of electrons was relaxed without spin, and then tested for a lower magnetic state in r²SCAN, but not in the hybrids. \"HSE06, relaxed\" has each structure converged again in HSE06. The search alone was at the k-point (½, ½, ½). A site is named by the metals about its O in the perfect film. A vacancy's site is the O's place that is left over when all O are matched to those by the least movement. The vacancy was relaxed at every O, and again with each near O halfway into it. Further starts came from a learned potential, which relaxed nine hard shakes at every O, and annealed the 16 lowest sites for 16 ps at up to 900 K. The neutral vacancy was relaxed at every O and about the lowest ionised forms, with metals drawn together, but had no anneal of its own, which may raise the level. A neutral form counts only if it keeps its electrons, though one that gives them to the conduction band may lie lower. A minimum or a hop wasn't kept if its atoms that move over 0.5 Å (16 or more, for a neutral form) form a chain across the cell, and so join their own images. A glass can relax for good when it's disturbed. So at low or limiting minima the defect was undone and the film relaxed, and any gain of over 0.05 eV was added back there, and at each minimum that is nearer to that film than to the first. That test can miss a gain, so a low site may still owe some of its depth to one. It can also find a gain that a form hadn't taken, which puts that form too high. A vacancy's O was put back in its own place and in other holes, 24 of them for the lowest sites. Hops between those minima were then tried in rounds, the likeliest to carry the flow first, by nudged elastic bands, and each saddle was converged and relaxed down both sides. It gets the lesser of their gains, and lies no lower than either. A converged elastic band also joins its own ends, at its top, and a low one that failed to was run longer, with twice the images. A band can step over a narrow saddle or a gain, or pass through a minimum or a hop that spans the cell, and so may join its ends too low. A minimum's chain across the cell was counted from the first film. But once the search had ended, up to two refused minima of charge +2 were tested further, if they lay over 0.05 eV under the lowest and had no chain as counted from a film that had relaxed for good. Each was kept if it stayed that low after more tests for a gain, and also after allowing for its change against plain vacancies in a cell four times as large. A gain that those tests found was also added back at any kept minimum that is nearer to its film than to every earlier one. The long-range barrier is the top of the lowest way that was found from a site to its own periodic image, over the cell's lowest site, without the zero-point energy. The diffusivity D is that of one defect in equilibrium on the whole periodic network, as the mean of three axes. The search aims at the lowest way in any direction, so D is often that of one channel, which repeats from cell to cell. Rates are from harmonic transition-state theory with quantum modes and no thermal expansion, times Skodje and Truhlar's tunnelling factor for a parabolic barrier. A prefactor is one saddle's rate divided by exp(−barrier/kT), so it includes the zero-point energy, which the barrier leaves out. Every method's rate has r²SCAN's prefactor, in which any other mode within 15 cm⁻¹ of zero counts as 15. The modes are the whole cell's, at the search's settings. A site's share of the time includes its vibrations' free energy, and a rate from the lowest site counts only for that site's share. Only the sites and saddles that matter most were converged at 540 eV, and have their own hybrids and modes. The rest keep the search's energies, moved as those moved on average, though a hybrid can reorder them by a few tenths of an eV. A linear fit of ours, of the hybrids' energies to interatomic distances, then picked any further minima of charge +2 that a hybrid might put under the lowest, and up to three of those were converged too. One was passed over if it lay in another relaxed film, or if its own or a neighbour's undoing showed a gain in r²SCAN, or by that fit one of over half its depth in a hybrid. No value is the fit's. It also picked saddles to converge, where their assumed heights made a hybrid's way across seem too low or too high. A step's free energy is never taken as lower than that of either end. Where unconverged minima more than halved D in that way, the weightiest were converged too. A missed hop would make D too low, and a missed deeper site too high. A real film also has rarer and deeper sites than one cell, and other defects that trap, so fewer defects should move more slowly there. A formation energy has the Fermi level at the same method's conduction edge, with the atoms at rest, counts O from ½O₂ and H from ½H₂, and has Kumagai and Oba's correction for a charge's images, as the mean over the cell's converged structures at that charge. The level is the Fermi level at which the lowest forms that were found at the two charges tie, wherever they lie in the cell. It's counted from that edge, so one in the gap is negative. D is the vacancy's, as the net flow of O that it carries, and not a tracer's. D at the edge is for the Fermi level at the conduction edge, if the ionised vacancy freely becomes the cell's lowest neutral one, which is assumed not to move. That one's hops would raise it, and a lower neutral form would lower it. It leaves out the charge +1, and the change in vibrations between those two. In, Ga and Zn count as bonded to O within 2.65, 2.35 and 2.5 Å, and to H within 2.45, 2.2 and 2.25. A bond to O is broken or made if it passes that by 0.15 Å on both sides.", "film's_making": "The film is modelled by 7 cubic, periodic and stoichiometric cells of 153 atoms, with no surface and no hydrogen of their own. A learned potential cooled each from a melt, at 30 K/ps from 1,900 to 700 K, at no pressure. Most compositions were cooled more slowly, but those like this one then tend to crystallise. 3 more of this film's cells were dropped for beginning to crystallise. r²SCAN relaxed the cells to zero pressure, though a cube keeps a shear stress of about 1 GPa, and aged them: it put a vacancy (neutral, and +2) or a proton at each O, or a hydride beside each metal atom, relaxed, undid that and relaxed again, and kept any form that was over 0.04 eV lower with no O–O or metal–metal bond. A wider search can still find lower ones. A sputtered or ALD film isn't made so, and its structure may differ.", "known_errors": "An ionised vacancy's change fills much of so small a cell, so one cell's figures are rough. In six cells of different compositions, r²SCAN's search went on with more starts at every O, about 65% more hops and a longer anneal at 1,000 K. That found a lower way across in three, by 0.10 to 0.32 eV, and moved the barrier by 0.13 eV (root mean square; 9%) and D at 300 °C by 0.9 of a decade. In 12 cells the lowest site and the two weightiest saddles were converged again in a cell eight times as large, in r²SCAN at the lower cutoff and with no new search. The heights of 19 saddles moved by 0.27 eV (root mean square; 19% of the mean barrier), and by up to 0.8, while 5 didn't converge. None of those cells was of lowered density. A minimum that is nearer to several relaxed films than to the first takes the greatest of their gains, which may be too much. At the search's own sites every method takes r²SCAN's gain, which the lowest has in about a third of the cells. Some of a site's depth in a hybrid may be a gain of the film's that r²SCAN lacks. The remaining tests were of single hops in such films. At the full cutoff and with opposite finite differences, 12 hops' r²SCAN prefactors moved by 0.08 of a decade (root mean square; 20%), but the harmonic approximation itself wasn't tested. At the same structures, 31 r²SCAN barriers differed in VASP by 0.05 eV (root mean square; 6%). Against the RPA at the same structures, 36 barriers of defects with H were on average 12% lower in r²SCAN, and 7 to 8% in HSE06 and DD-PBE0, while HISS's scattered by 12%. For 24 of bare vacancies, the root mean square difference was 5% in HSE06 and DD-PBE0, 10% in r²SCAN and 14% in HISS.", "lab_check": "We found no measured barrier or rate that is known to be this defect's, so these values are unchecked. Models of films' anneals and transistors' drift that were built on like calculations have missed their tests against measurements.", "cell": {"name": "cell 1", "atoms": "In18 Zn54 O81", "side_Å": 12.35, "film's_density_g/cm³": 6.03, "defects_per_cm³": "5e+20"}, "search": "630 relaxations and 675 tried hops gave 544 minima and 287 saddles that were kept. Of those, 11 sites and 10 tops were converged at 540 eV and kept, which in r²SCAN at 300 °C have 100% of the defect's time and 80% of the resistance. The main ones are given.", "lowest_sites": [{"site": "O 115 (InZn3)", "film's_change": {"furthest_move": "Zn by 1.90 Å", "move_over_0.5_Å": "15 Zn, 12 O and 3 In", "bonds_broken": "2 In–O and 19 Zn–O", "bonds_made": "3 In–O and 21 Zn–O"}, "over_the_lowest_eV": {"r²SCAN": 0.0, "HSE06": 0.0, "DD-PBE0": 0.0, "HISS": 0.0, "HSE06, relaxed": 0.0}, "share_of_the_defect's_time_in_r²SCAN": {"100 °C": "100%", "400 °C": "98%"}, "notes": ["The site and the change that are given are counted from the first film, by which this form spans the cell. It lies nearer to a film that has itself relaxed, in which it's the vacancy of an O on InZn3, 3.6 Å from that site, and moves no atom by over 0.5 Å. It was kept after the search had ended, so no hop from it or neutral form about it was tried, and the barrier and D take the search's way across, which wasn't sought in its own film.", "In r²SCAN at the search's settings it lies 0.59 eV (40% of the long-range barrier) under the lowest site that the search kept. Relaxed again in a cell four times as large, where its form may change, it rises by 0.06 eV (4%) against plain vacancies, which isn't included.", "Its own film has gained 0.79 eV in the search's r²SCAN, and at the higher cutoffs 0.79 eV in r²SCAN, 0.82 eV in HSE06, 0.83 eV in DD-PBE0 and 0.90 eV in HISS. Each method had its own gain added back, with HSE06's for relaxed HSE06. A further 0.19 eV was added in every method, for a lower film that its own or another minimum's test found. For D that gain is a free energy, with both films' vibrations, and is never under zero. The search's own sites lack those corrections, so their shares of the time don't quite compare, and for D at the edge the neutral form has the vibrations of the lowest of them."]}, {"site": "O 88 (InZn2)", "film's_change": {"furthest_move": "Zn by 1.85 Å", "move_over_0.5_Å": "8 Zn, 8 O and 1 In", "bonds_broken": "10 Zn–O", "bonds_made": "1 In–O and 12 Zn–O"}, "over_the_lowest_eV": {"r²SCAN": 0.37, "HSE06": 0.27, "DD-PBE0": 0.28, "HISS": 0.17, "HSE06, relaxed": 0.27}, "share_of_the_defect's_time_in_r²SCAN": {"100 °C": "0%", "400 °C": "1%"}, "notes": ["The site and the change that are given are counted from the first film, by which this form spans the cell. It lies nearer to a film that has itself relaxed, in which it's the vacancy of an O on InZn3, 6.6 Å from that site, and moves 8 atoms by over 0.5 Å. It was kept after the search had ended, so no hop from it or neutral form about it was tried, and the barrier and D take the search's way across, which wasn't sought in its own film.", "In r²SCAN at the search's settings it lies 0.22 eV (15% of the long-range barrier) under the lowest site that the search kept. Relaxed again in a cell four times as large, where its form may change, it falls by 0.48 eV (33%) against plain vacancies, which isn't included.", "Its own film has gained 0.20 eV in the search's r²SCAN, and at the higher cutoffs 0.19 eV in r²SCAN, 0.07 eV in HSE06, 0.08 eV in DD-PBE0 and −0.03 eV in HISS. Each method had its own gain added back, with HSE06's for relaxed HSE06. A further 0.15 eV was added in every method, for a lower film that its own or another minimum's test found. For D that gain is a free energy, with both films' vibrations, and is never under zero. The search's own sites lack those corrections, so their shares of the time don't quite compare, and for D at the edge the neutral form has the vibrations of the lowest of them."]}], "lowest_way_across_in_r²SCAN": {"steps": 12, "sites": "O 105 (Zn4), O 80 (InZn3), O 115 (InZn3), O 132 (InZn3), O 142 (InZn3), O 109 (InZn3), O 105 (Zn4)"}, "limiting_steps": [{"step": "O moves into the vacancy", "top": "a saddle", "sites": ["InZn3", "InZn3"], "O_moves_Å": 2.26, "film's_change": {"furthest_move": "O by 2.26 Å", "move_over_0.5_Å": "4 O, 1 Zn and 1 In", "bonds_broken": "4 Zn–O", "bonds_made": "3 Zn–O"}, "moving_O's_metals": "Zn at 1.93 Å (4 O), Zn at 1.99 Å (4 O), In at 2.08 Å (4 O)", "atoms_within_3.5_Å_of_the_moving_O_xyz": "O 0.00 0.00 0.00; Zn 1.45 1.12 0.64; Zn 0.44 -0.68 -1.82; In -2.02 -0.50 -0.01; O -1.18 -1.90 -1.36; Zn 0.58 -1.79 2.06; O 2.83 -0.21 0.89; O 0.67 2.73 1.32; O 2.65 1.95 -0.80; O 0.62 -3.25 0.85; O 2.26 -0.41 -2.60", "imaginary_wavenumber_cm⁻¹": 86, "over_the_lowest_site_eV": {"r²SCAN": 1.19, "HSE06": 1.18, "DD-PBE0": 1.18, "HISS": 1.16, "HSE06, relaxed": 1.18}, "prefactor_from_r²SCAN's_lowest_site_THz": {"100 °C": 0.19, "200 °C": 0.22, "300 °C": 0.23, "400 °C": 0.24}, "share_of_the_network's_resistance_in_r²SCAN": {"100 °C": "7%", "400 °C": "55%"}}, {"step": "the film rearranges about the defect", "top": "a saddle", "sites": ["InZn3", "Zn4"], "O_moves_Å": 1.31, "film's_change": {"furthest_move": "O by 1.31 Å", "move_over_0.5_Å": "2 O and 1 Zn", "bonds_broken": "3 Zn–O", "bonds_made": "1 In–O and 4 Zn–O"}, "moving_O's_metals": "Zn at 1.99 Å (4 O), Zn at 2.01 Å (4 O), Zn at 2.04 Å (4 O), Zn at 2.43 Å (5 O)", "atoms_within_3.5_Å_of_the_moving_O_xyz": "O 0.00 0.00 0.00; Zn -1.64 0.11 1.12; Zn -0.27 -1.82 -0.82; Zn 0.55 1.79 0.82; Zn 0.95 -1.36 1.78; Zn -1.39 1.68 -1.68; O -0.93 -1.28 2.29; O 0.28 1.00 -2.61; In 2.15 0.87 -1.75; O -1.16 1.85 1.92; O 1.30 -2.64 0.17; O -0.31 2.95 -0.58; O 2.92 0.86 0.16; O 0.73 -2.05 -2.57; O -2.12 -2.49 -1.09", "imaginary_wavenumber_cm⁻¹": 92, "over_the_lowest_site_eV": {"r²SCAN": 1.48}, "prefactor_from_r²SCAN's_lowest_site_THz": {"100 °C": 76.0, "200 °C": 67.0, "300 °C": 63.0, "400 °C": 61.0}, "share_of_the_network's_resistance_in_r²SCAN": {"100 °C": "44%", "400 °C": "9%"}, "sets_the_barrier_in": ["r²SCAN", "HSE06", "DD-PBE0", "HISS", "HSE06, relaxed"]}, {"step": "the film rearranges about the defect", "top": "a saddle", "sites": ["InZn3"], "O_moves_Å": 1.17, "film's_change": {"furthest_move": "O by 1.17 Å", "move_over_0.5_Å": "2 O and 1 Zn", "bonds_broken": "2 Zn–O", "bonds_made": "2 Zn–O"}, "moving_O's_metals": "Zn at 1.97 Å (4 O), In at 2.06 Å (4 O), Zn at 2.49 Å (5 O)", "imaginary_wavenumber_cm⁻¹": 135, "over_the_lowest_site_eV": {"DD-PBE0": 1.63, "HISS": 1.81, "HSE06, relaxed": 1.61}, "prefactor_from_r²SCAN's_lowest_site_THz": {"100 °C": 250.0, "200 °C": 230.0, "300 °C": 220.0, "400 °C": 210.0}, "share_of_the_network's_resistance_in_r²SCAN": {"100 °C": "18%", "400 °C": "4%"}}], "long-range_barrier_eV": {"r²SCAN": 1.48}, "its_range_across_methods": {"eV": 0.18, "percent_of_their_mean": 12}, "that_barrier_plus_the_lowest_site's_formation_energy_eV": {"r²SCAN": 2.83, "HSE06": 3.04, "DD-PBE0": 3.68, "HISS": 4.17, "HSE06, relaxed": 3.09}, "plainly_relaxed_vacancies_over_the_lowest_site_in_r²SCAN_eV": {"least": 0.58}, "level_(+2/0)_between_the_lowest_forms,_from_the_conduction_edge_eV": {"r²SCAN": 0.7, "HSE06": 0.47, "DD-PBE0": 0.16, "HISS": 0.12, "HSE06, relaxed": 0.45}, "diffusivity": {"100 °C": {"log10_of_D_in_cm²/s": {"r²SCAN": -20.3, "HSE06": -20.9, "DD-PBE0": -21.0, "HISS": -22.9, "HSE06, relaxed": -20.8}, "range_in_decades": 2.7, "log10_of_D_at_the_edge": "the same"}, "200 °C": {"log10_of_D_in_cm²/s": {"r²SCAN": -16.2, "HSE06": -16.7, "DD-PBE0": -16.7, "HISS": -18.3, "HSE06, relaxed": -16.6}, "range_in_decades": 2.0, "log10_of_D_at_the_edge": "the same"}, "300 °C": {"log10_of_D_in_cm²/s": {"r²SCAN": -13.7, "HSE06": -14.0, "DD-PBE0": -14.0, "HISS": -15.3, "HSE06, relaxed": -13.9}, "log10_of_D_at_the_edge": "the same"}, "400 °C": {"log10_of_D_in_cm²/s": {"r²SCAN": -12.0, "HSE06": -12.2, "DD-PBE0": -12.2, "HISS": -13.2, "HSE06, relaxed": -12.1}, "range_in_decades": 1.2, "log10_of_D_at_the_edge": "the same"}}, "Arrhenius_fit_of_D": {"activation_energy_eV": {"r²SCAN": 1.37}, "log10_of_D0_in_cm²/s": {"r²SCAN": -1.7, "HSE06": -1.3, "DD-PBE0": -1.3, "HISS": -1.1, "HSE06, relaxed": -1.3}}, "notes": ["The defect was undone at 50 minima of charge +2, and gains of up to 0.98 eV were added back at 13 of all 544."], "run_times": ["rough r²SCAN relaxations of a search, in our DFT code, 125 runs (153 atoms): 19 to 626 s each on 8 vCPUs (AMD EPYC, Intel Xeon).", "rough r²SCAN searches for saddles, from guesses or nudged elastic bands, with their descents, in our DFT code, 225 runs (152 atoms): 20 to 145 s each on one H200.", "rough r²SCAN relaxations of a search, in our DFT code, 163 runs (153 atoms): 7 to 39 s each on one H200.", "rough r²SCAN relaxations of a search, in our DFT code, 31 runs (153 atoms): 67 to 981 s each on 4 vCPUs (AMD EPYC, Intel Xeon).", "rough r²SCAN relaxations in a cell four times as large, in our DFT code, 8 runs (611 to 612 atoms): 93 to 646 s each on 16 vCPUs (AMD EPYC, Intel Xeon).", "r²SCAN relaxation and single point, in our DFT code, 10 runs (152 atoms): 12 to 22 s each on one H200.", "single points in HSE06, DD-PBE0, HISS, with the search for lower states, in our DFT code, 19 runs (152 atoms): 32 to 60 s each on one H200.", "HSE06 relaxation and single point, in our DFT code, 10 runs (152 atoms): 17 to 34 s each on one H200.", "the whole cell's rough r²SCAN force constants, by finite differences, in our DFT code, 18 runs (152 atoms): 90 to 157 s each on one H200.", "r²SCAN saddle search and single point, in our DFT code, 9 runs (152 atoms): 11 to 18 s each on one H200.", "HSE06 saddle search and single point, in our DFT code, 9 runs (152 atoms): 22 to 36 s each on one H200.", "the molecule O₂ in each method, in our DFT code (2 atoms): 72 s on one H200.", "r²SCAN relaxation and single point, in our DFT code, 4 runs (152 to 153 atoms): 379 to 398 s each on 8 vCPUs (Intel Xeon).", "single points in HSE06, DD-PBE0, HISS, with the search for lower states, in our DFT code, 4 runs (152 to 153 atoms): 36 to 49 s each on one H100.", "HSE06 relaxation and single point, in our DFT code, 2 runs (152 atoms): 21 to 22 s each on one H100.", "the whole cell's rough r²SCAN force constants, by finite differences, in our DFT code, 5 runs (152 to 153 atoms): 105 to 121 s each on one H100."]}